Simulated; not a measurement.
{"formula": "BaMnS3", "space_group": "C2/c", "property": "Bader charges", "method": {"name": "r²SCAN, with Bader's analysis of the density", "program": "our DFT code", "known_error": "In our tests on over 100 crystals, our DFT code's and VASP's mean charges of an element differed by 0.01 e in the median, and by about 0.3 e at most, in perchlorates, where our DFT code's match a calculation with all the electrons."}, "notes": ["A Bader charge is not an oxidation state: in a salt it's usually smaller, and in an alloy it also counts how the atoms share the space.", "Our own script averages the atoms' charges, and gives any maximum of the density on a bond between two like atoms of a non-metal or metalloid to those atoms.", "The remaining notes are on the crystal's structure and ground state.", "r²SCAN can choose the wrong magnetic order, or give one to a crystal that really has none."], "caution": "The crystal's structure or ground state is in some doubt; see the notes after the results.", "values": {"mean_charges_e": {"Ba": 1.55, "Mn": 1.34, "S": -0.96}, "mean_basin_volumes_Å3": {"Ba": 26.2, "Mn": 8.9, "S": 25.7}}, "structure": {"cell": {"a": 6.718, "b": 11.579, "c": 5.799, "beta": 95.7}, "sites": [["Ba", "4e", 0, 0.3317, 0.25], ["Mn", "4a", 0, 0, 0], ["S", "4e", 0, 0.8402, 0.25], ["S", "8f", 0.2393, 0.0787, 0.2778]], "relaxed_in": "r²SCAN", "starting_structure": "a guess, made by putting other elements into another crystal's structure, and relaxing or resizing it with learned potentials"}, "ground_state": {"method": "r²SCAN", "program": "our DFT code", "energy_above_hull_meV_per_atom": 0, "magnetic_order": "antiferromagnetic"}, "notes_on_the_results": {"notes": ["The remaining notes are on the crystal's structure and ground state.", "The crystal's relaxation began in space group Cc with 10 atoms in the primitive cell, and ended within 0.03 Å of the higher symmetry of space group C2/c.", "Without a U, the gap in r²SCAN of a compound with moments on an open d shell can be several times too narrow."]}, "run_times": {"this_property": ["Our DFT code, r²SCAN single point with Bader charges (20 atoms, 84 k-points, spin-polarised): 42 s on 16 vCPUs (AMD EPYC)."]}}